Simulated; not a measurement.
{"material": "C2/c BeP₂(11-1) on R-3m AgScO₂(11-20)", "family": "junctions of semiconductors and insulators", "design": {"substrate": "AgScO2", "film": "BeP2", "fit": 1}, "method": "One abrupt interface between two stoichiometric slabs in vacuum, at 0 K, with the film strained to the substrate. Indices are on the axes of each space group's standard setting. Each crystal was relaxed beforehand in r²SCAN+rVV10 in VASP. The learned potential PET-MAD ranked its faces and endings, and with D3 chose the arrangement, and but for magnetic metals and some other magnets set the film's thinning and inner displacements and each slab's far face, which DFT holds as they are. r²SCAN+rVV10 in our DFT code (PAW, 480 eV, dipole correction) relaxed up to 6 Å on each side of the interface, and the same atoms of each slab alone, for up to three pairs of endings. The values are those of the pair with the highest work of separation less the cost of its two cuts, which is the potential's less what the bare slabs gain in DFT. Band edges are those of the unstrained bulk crystals in HSE06, plus any spin–orbit shift from r²SCAN in VASP, lined up by the atoms' potentials in each slab's middle, and followed to the interface along any field there.", "check_against_measurements": {"summary": "The valence offsets were compared with published measurements on 103 pairs, whatever face was measured, and the conduction offsets on 40, many of them derived from measured gaps. They were 0.91 and 0.93 eV off (root mean square). Half of the valence offsets were within 0.38 eV, but 19 missed by over 1 eV, and the worst by 3.9 eV. Sorted afterwards, those with a face that is said to be made neutral by a partly filled plane, or with a warning of a field, did no better than predicting no change, and those with a gap of over 6 eV were about 1.2 eV off. The work and the dipole are unchecked. About a fifth of the library was added after this comparison: most of its magnets, ordered alloys and semimetals, every crystal of over 24 atoms, and those with Pr, Nd or a noble gas.", "properties": {"valence offset": {"bar": "missed, with a mean error in a change of 0.92 eV, against a bar of 0.35 and 1.76 for predicting no change", "least_change_taken_as_resolved": "0.95 eV"}, "conduction offset": {"bar": "missed, with a mean error in a change of 0.70 eV, against a bar of 0.35 and 1.42 for predicting no change", "least_change_taken_as_resolved": "0.95 eV"}}}, "known_limit": "Our DFT code often warns that a k-mesh, which is shifted off Γ, lacks the crystal's symmetry. For 107 bulk crystals with that warning, the HSE06 gaps were within 0.1 eV of VASP's. Its effect on the slabs is untested.", "warnings": ["Nothing tests how far the two crystals would react in time, or whether this interface could be grown. Other faces, endings or oxygen contents can give very different values."], "caution": "Some of these results are doubtful; see the notes after them.", "substrate": {"formula": "AgScO2", "space_group": "R-3m", "lattice_lengths_A": [3.199, 3.199, 18.572], "face": "(11-20)", "cells_in_the_ending": 1, "outer_planes_before_relaxing": "AgScO₂, AgScO₂ at 1.6 Å", "on_the_relaxed_bare_face": "each element's outermost atom lies at a depth of 0.0 Å for O, 0.1 Å for Ag and 0.1 Å for Sc", "hse06_gap_eV": 3.52, "r2scan_rvv10_gap_without_spin_orbit_coupling_eV": 2.52, "spin_orbit_coupling_included": true, "bare_ionisation_energy_eV": 5.53, "bare_electron_affinity_eV": 2.01}, "film": {"formula": "BeP2", "space_group": "C2/c", "lattice_lengths_A": [10.013, 10.014, 7.905], "face": "(11-1)", "cells_in_the_ending": 1, "outer_planes_before_relaxing": "Be₃P₃, BeP₅ at 0.8 Å, BeP₅ at 2.9 Å", "on_the_relaxed_bare_face": "each element's outermost atom lies at a depth of 0.0 Å for P and 0.6 Å for Be", "note": "The lattice lengths are the unstrained crystal's, and the bare levels the strained film's.", "hse06_gap_eV": 1.55, "r2scan_rvv10_gap_without_spin_orbit_coupling_eV": 1.04, "spin_orbit_coupling_included": false, "bare_ionisation_energy_eV": 5.61, "bare_electron_affinity_eV": 4.07}, "fit": "1 cell of BeP₂(11-1) on 2 of AgScO₂(11-20), with [1-10] along [2-201], in 68.6 Å² and 192 atoms; the film is strained by +4.4% and +1.0% in the plane and −0.9% along its normal", "values": {"valence_offset_eV": 1.88, "conduction_offset_eV": -0.1, "work_of_separation_J_per_m2": 1.47, "shortest_distance_across_A": 1.54, "interface_dipole_eV": 1.96, "alignment": "between types I and II, as the two conduction edges are nearly level"}, "standard_errors": {}, "definitions": {"valence_offset_eV": "The film's valence edge less the substrate's.", "conduction_offset_eV": "The film's conduction edge less the substrate's.", "work_of_separation_J_per_m2": "The energy to part the interface into two relaxed slabs, with the film still strained.", "shortest_distance_across_A": "The shortest distance between an atom of the substrate and one of the film.", "interface_dipole_eV": "How far joining raises the film's levels against the substrate's, from where a common vacuum level puts them."}, "search": ["the learned potential PET-MAD, with D3's dispersion, relaxed 32 placings, and has a work of separation of 1.61 J/m² for this one", "AgScO₂ ends, before relaxing and in one cell of its face, in AgScO₂, AgScO₂ at 1.6 Å", "BeP₂ ends, before relaxing and in one cell of its face, in Be₃P₃, BeP₅ at 0.8 Å, BeP₅ at 2.9 Å"], "other_endings": [], "bonding": "shortest distance across 1.54 Å (Be–O, the film's atom first); contacts within 1.17 times their covalent radii and 0.7 Å of both atoms' shortest: Be–O 4.4 per nm² at 1.54–1.61 Å, P–Ag 2.9 per nm² at 2.60–2.92 Å, P–Sc 5.8 per nm² at 2.61–3.16 Å", "structure": {"cell_A": [[-3.694, 6.191, 0.0], [-7.389, -6.191, 0.0], [0.0, 0.0, 53.76]], "symbols": "Ag Sc O O Ag Sc O O Ag Sc O O Ag Sc O O Ag Sc O O Ag Sc O O Ag Sc O O Ag Sc O O Ag Sc O O Ag Sc O O Ag Sc O O Ag Sc O O Ag Sc O O Ag Sc O O Ag Sc O O Ag Sc O O Ag Sc O O Ag Sc O O Ag Sc O O Ag Sc O O Ag Sc O O Ag Sc O O Ag Sc O O Ag Sc O O P Be P P Be Be P P P P P Be Be P P P P P Be Be P P Be P P Be P P Be Be P P P P P Be Be P P P P P Be Be P P Be P P Be P P Be Be P P P P P Be Be P P P P P Be Be P P Be P P Be P P Be Be P P P P P Be Be P P P P P Be Be P P Be P", "substrate_atoms": 96, "positions_from_the_learned_potential_A": [[-2.77, -0.01, 6.76], [-6.47, -3.1, 6.77], [-8.16, -2.06, 6.64], [-2.93, 2.04, 6.65], [-3.7, 6.19, 8.29], [-1.85, 3.09, 8.07], [-3.69, 4.12, 8.19], [-7.39, -4.13, 8.2], [-2.77, -0.0, 9.81], [-6.47, -3.1, 9.83], [-8.31, -2.08, 9.78], [-2.77, 2.08, 9.78], [-0.0, 0.0, 11.37], [-1.85, 3.1, 11.37], [-3.69, 4.12, 11.37], [-7.39, -4.12, 11.37], [-2.77, 0.0, 12.97], [-6.47, -3.1, 12.97], [-8.31, -2.07, 12.97], [-2.77, 2.07, 12.97], [-0.0, 0.0, 14.57], [-1.85, 3.1, 14.57], [-3.69, 4.12, 14.57], [-7.39, -4.12, 14.57], [-2.77, 0.0, 16.17], [-6.47, -3.1, 16.17], [-8.31, -2.07, 16.17], [-2.77, 2.07, 16.17], [-0.0, 0.0, 17.77], [-1.85, 3.1, 17.77], [-3.69, 4.12, 17.77], [-7.39, -4.12, 17.77], [-2.77, 0.01, 19.36], [-6.47, -3.12, 19.3], [-8.32, -2.09, 19.39], [-2.79, 2.09, 19.39], [-0.01, 0.0, 21.02], [-1.88, 3.07, 20.96], [-3.72, 4.14, 21.06], [-7.41, -4.13, 20.95], [-2.76, 0.05, 22.67], [-6.39, -3.0, 22.37], [-8.27, -2.14, 22.58], [-2.84, 2.17, 22.6], [-5.59, -0.07, 23.83], [-9.25, -2.97, 24.13], [-3.64, 4.17, 24.46], [-1.35, 1.43, 24.68], [-8.31, -0.01, 6.76], [-4.62, 3.09, 6.77], [-2.62, -2.06, 6.64], [-8.47, 2.04, 6.65], [-5.54, -0.0, 8.29], [-7.39, 3.09, 8.07], [-5.54, -2.07, 8.19], [-5.54, 2.06, 8.2], [-8.31, -0.0, 9.81], [-4.62, 3.09, 9.83], [-2.77, -2.08, 9.78], [-8.31, 2.08, 9.78], [-5.54, 0.0, 11.37], [-3.69, -3.1, 11.37], [-5.54, -2.07, 11.37], [-5.54, 2.07, 11.37], [-8.31, 0.0, 12.97], [-4.62, 3.1, 12.97], [-2.77, -2.07, 12.97], [-8.31, 2.07, 12.97], [-5.54, 0.0, 14.57], [-3.69, -3.1, 14.57], [-5.54, -2.07, 14.57], [-5.54, 2.07, 14.57], [-8.31, 0.0, 16.17], [-4.62, 3.1, 16.17], [-2.77, -2.07, 16.17], [-8.31, 2.07, 16.17], [-5.54, 0.0, 17.77], [-3.69, -3.1, 17.77], [-5.54, -2.07, 17.77], [-5.54, 2.07, 17.77], [-8.29, -0.01, 19.33], [-4.61, 3.11, 19.37], [-2.75, -2.07, 19.37], [-8.3, 2.07, 19.37], [-5.49, 0.04, 20.88], [-7.34, 3.08, 20.91], [-5.5, -2.05, 20.87], [-5.5, 2.12, 21.05], [-8.25, -0.05, 22.42], [-4.63, 3.14, 22.71], [-2.78, -2.08, 22.62], [-8.32, 2.03, 22.46], [-10.52, 0.32, 24.05], [-3.81, -3.08, 24.01], [-5.52, -2.12, 23.89], [-5.68, 1.98, 24.34], [-9.25, -0.62, 47.1], [-3.61, 2.48, 46.55], [-7.4, -3.8, 47.11], [-1.87, -0.68, 47.12], [-5.58, -0.7, 46.46], [-7.46, 2.42, 46.44], [-3.66, 0.33, 46.27], [-5.56, 3.48, 46.26], [-7.45, 0.32, 46.24], [-9.16, -2.68, 46.32], [-5.64, -2.78, 46.24], [-7.44, -5.86, 46.28], [-9.23, -2.73, 44.15], [-3.65, 0.35, 44.04], [-7.41, -5.86, 44.13], [-5.57, 3.47, 44.02], [-7.38, 0.39, 44.0], [-5.55, -2.75, 44.0], [-5.46, 1.39, 43.41], [-3.67, -1.67, 43.37], [-7.44, -1.74, 43.36], [-1.82, 1.41, 43.34], [-9.33, 1.32, 43.34], [-3.68, 4.45, 43.33], [-5.54, 1.4, 41.23], [-7.32, -1.68, 41.22], [-3.69, -1.75, 41.21], [-9.2, 1.37, 41.19], [-1.86, 1.31, 41.16], [-3.76, 4.44, 41.14], [-7.39, -3.78, 40.54], [-9.24, -0.74, 40.51], [-3.65, 2.38, 40.5], [-5.52, -0.68, 40.5], [-1.86, -0.71, 40.48], [-7.4, 2.37, 40.44], [-5.52, -0.67, 38.38], [-7.36, -3.78, 38.35], [-7.4, 2.38, 38.33], [-9.27, -0.68, 38.31], [-3.69, 2.44, 38.3], [-1.84, -0.71, 38.28], [-9.16, -2.75, 37.68], [-7.37, -5.8, 37.66], [-3.72, 0.33, 37.63], [-5.53, -2.73, 37.62], [-5.61, 3.39, 37.6], [-7.38, 0.3, 37.6], [-9.23, -2.72, 35.5], [-3.62, 0.39, 35.5], [-7.38, -5.87, 35.49], [-5.5, 3.44, 35.46], [-5.55, -2.81, 35.44], [-7.45, 0.32, 35.42], [-3.69, -1.71, 34.82], [-5.54, 1.33, 34.79], [-7.34, -1.75, 34.78], [-1.82, 1.39, 34.78], [-9.24, 1.36, 34.75], [-3.7, 4.44, 34.72], [-1.82, 1.4, 32.66], [-3.66, -1.71, 32.62], [-3.7, 4.45, 32.61], [-5.57, 1.39, 32.59], [-7.38, -1.68, 32.58], [-9.22, 1.36, 32.56], [-5.46, -0.68, 31.96], [-7.36, 2.46, 31.94], [-7.41, -3.79, 31.91], [-1.83, -0.66, 31.89], [-9.3, -0.73, 31.88], [-3.68, 2.37, 31.88], [-5.52, -0.67, 29.73], [-7.29, -3.76, 29.77], [-7.39, 2.36, 29.75], [-9.14, -0.69, 29.75], [-1.86, -0.72, 29.72], [-3.77, 2.38, 29.71], [-7.34, -5.88, 29.11], [-9.24, -2.82, 29.15], [-3.66, 0.35, 28.98], [-5.52, -2.77, 28.99], [-5.55, 3.43, 29.1], [-7.36, 0.31, 28.89], [-5.54, -2.75, 26.84], [-7.3, -5.96, 26.94], [-7.37, 0.32, 26.72], [-9.24, -2.77, 26.98], [-3.67, 0.44, 26.75], [-5.55, 3.48, 26.93], [-1.62, 1.31, 26.17], [-3.71, 4.38, 26.02], [-3.66, -1.7, 26.25], [-9.25, 1.32, 26.07], [-5.59, 1.55, 25.86], [-7.46, -1.84, 26.1]], "relaxed_positions_A": [[-2.77, -0.01, 6.76], [-6.47, -3.1, 6.77], [-8.16, -2.06, 6.64], [-2.93, 2.04, 6.65], [-3.7, 6.19, 8.29], [-1.85, 3.09, 8.07], [-3.69, 4.12, 8.19], [-7.39, -4.13, 8.2], [-2.77, -0.0, 9.81], [-6.47, -3.1, 9.83], [-8.31, -2.08, 9.78], [-2.77, 2.08, 9.78], [0.0, 0.0, 11.37], [-1.85, 3.1, 11.37], [-3.69, 4.12, 11.37], [-7.39, -4.12, 11.37], [-2.77, 0.0, 12.97], [-6.47, -3.1, 12.97], [-8.31, -2.07, 12.97], [-2.77, 2.07, 12.97], [0.0, 0.0, 14.57], [-1.85, 3.1, 14.57], [-3.69, 4.12, 14.57], [-7.39, -4.12, 14.57], [-2.77, 0.0, 16.17], [-6.47, -3.1, 16.17], [-8.31, -2.07, 16.17], [-2.77, 2.07, 16.17], [0.0, 0.0, 17.77], [-1.85, 3.1, 17.77], [-3.69, 4.12, 17.77], [-7.39, -4.12, 17.77], [-2.77, 0.0, 19.38], [-6.47, -3.12, 19.33], [-8.32, -2.08, 19.38], [-2.79, 2.07, 19.37], [-0.01, -0.01, 21.01], [-1.89, 3.06, 20.98], [-3.72, 4.14, 21.03], [-7.41, -4.15, 20.91], [-2.75, 0.04, 22.73], [-6.39, -3.06, 22.4], [-8.26, -2.18, 22.57], [-2.86, 2.16, 22.57], [-5.57, -0.06, 23.85], [-9.26, -2.98, 24.16], [-3.65, 4.18, 24.4], [-1.42, 1.36, 24.61], [-8.31, -0.01, 6.76], [-4.62, 3.09, 6.77], [-2.62, -2.06, 6.64], [-8.47, 2.04, 6.65], [-5.54, -0.0, 8.29], [-7.39, 3.09, 8.07], [-5.54, -2.07, 8.19], [-5.54, 2.06, 8.2], [-8.31, -0.0, 9.81], [-4.62, 3.09, 9.83], [-2.77, -2.08, 9.78], [-8.31, 2.08, 9.78], [-5.54, 0.0, 11.37], [-3.69, -3.1, 11.37], [-5.54, -2.07, 11.37], [-5.54, 2.07, 11.37], [-8.31, 0.0, 12.97], [-4.62, 3.1, 12.97], [-2.77, -2.07, 12.97], [-8.31, 2.07, 12.97], [-5.54, 0.0, 14.57], [-3.69, -3.1, 14.57], [-5.54, -2.07, 14.57], [-5.54, 2.07, 14.57], [-8.31, 0.0, 16.17], [-4.62, 3.1, 16.17], [-2.77, -2.07, 16.17], [-8.31, 2.07, 16.17], [-5.54, 0.0, 17.77], [-3.69, -3.1, 17.77], [-5.54, -2.07, 17.77], [-5.54, 2.07, 17.77], [-8.3, -0.01, 19.35], [-4.61, 3.11, 19.4], [-2.75, -2.07, 19.35], [-8.3, 2.06, 19.35], [-5.5, 0.02, 20.92], [-7.33, 3.09, 20.93], [-5.52, -2.07, 20.87], [-5.51, 2.1, 21.02], [-8.24, -0.08, 22.47], [-4.63, 3.14, 22.75], [-2.78, -2.09, 22.6], [-8.3, 2.0, 22.43], [-10.56, 0.37, 24.01], [-3.81, -3.1, 24.04], [-5.47, -2.09, 23.8], [-5.67, 1.99, 24.3], [-9.24, -0.6, 47.06], [-3.6, 2.5, 46.51], [-7.39, -3.78, 47.08], [-1.86, -0.66, 47.08], [-5.57, -0.67, 46.42], [-7.45, 2.45, 46.4], [-3.65, 0.35, 46.23], [-5.55, 3.5, 46.22], [-7.43, 0.35, 46.2], [-9.15, -2.66, 46.28], [-5.63, -2.76, 46.21], [-7.43, -5.83, 46.24], [-9.22, -2.71, 44.11], [-3.64, 0.38, 44.0], [-7.4, -5.83, 44.09], [-5.56, 3.49, 43.98], [-7.37, 0.41, 43.96], [-5.54, -2.72, 43.96], [-5.45, 1.41, 43.37], [-3.66, -1.65, 43.34], [-7.43, -1.71, 43.32], [-1.81, 1.43, 43.3], [-9.31, 1.35, 43.3], [-3.67, 4.48, 43.29], [-5.53, 1.42, 41.19], [-7.3, -1.66, 41.18], [-3.68, -1.73, 41.17], [-9.18, 1.4, 41.15], [-1.85, 1.34, 41.13], [-3.75, 4.47, 41.1], [-7.38, -3.76, 40.51], [-9.22, -0.72, 40.48], [-3.64, 2.4, 40.46], [-5.51, -0.66, 40.46], [-1.85, -0.68, 40.44], [-7.39, 2.39, 40.41], [-5.5, -0.64, 38.34], [-7.35, -3.76, 38.31], [-7.39, 2.41, 38.29], [-9.26, -0.66, 38.27], [-3.68, 2.47, 38.26], [-1.82, -0.69, 38.25], [-9.15, -2.73, 37.65], [-7.35, -5.78, 37.62], [-3.71, 0.35, 37.6], [-5.52, -2.71, 37.58], [-5.6, 3.41, 37.56], [-7.37, 0.32, 37.56], [-9.22, -2.7, 35.46], [-3.6, 0.41, 35.46], [-7.37, -5.85, 35.45], [-5.48, 3.47, 35.43], [-5.54, -2.78, 35.4], [-7.44, 0.35, 35.38], [-3.68, -1.69, 34.78], [-5.52, 1.35, 34.75], [-7.33, -1.72, 34.74], [-1.81, 1.41, 34.74], [-9.23, 1.39, 34.72], [-3.69, 4.46, 34.68], [-1.8, 1.43, 32.62], [-3.65, -1.69, 32.59], [-3.69, 4.48, 32.57], [-5.56, 1.41, 32.55], [-7.37, -1.65, 32.54], [-9.21, 1.38, 32.52], [-5.45, -0.66, 31.92], [-7.35, 2.48, 31.9], [-7.4, -3.77, 31.87], [-1.82, -0.64, 31.85], [-9.29, -0.71, 31.84], [-3.67, 2.39, 31.84], [-5.53, -0.64, 29.7], [-7.28, -3.74, 29.73], [-7.38, 2.37, 29.72], [-9.15, -0.68, 29.7], [-1.88, -0.7, 29.68], [-3.77, 2.4, 29.69], [-7.35, -5.87, 29.08], [-9.24, -2.82, 29.1], [-3.67, 0.37, 28.97], [-5.5, -2.75, 28.95], [-5.55, 3.46, 29.07], [-7.38, 0.33, 28.86], [-5.49, -2.71, 26.81], [-7.3, -5.94, 26.89], [-7.37, 0.35, 26.67], [-9.2, -2.76, 26.92], [-3.67, 0.47, 26.74], [-5.51, 3.5, 26.9], [-1.63, 1.31, 26.14], [-3.68, 4.41, 25.99], [-3.62, -1.66, 26.2], [-9.25, 1.36, 26.03], [-5.58, 1.58, 25.85], [-7.42, -1.8, 26.06]], "largest_force_eV_per_A": 0.054}, "notes_on_the_results": {"warnings": ["The joined cell has rearranged, moving an atom of O in AgScO₂ by 1.7 Å, and another search could end elsewhere."]}, "run_times": ["structure search with the learned potential PET-MAD and D3 (192 atoms): 587 s on 16 vCPUs (AMD EPYC).", "r²SCAN+rVV10 potentials and edges of a bulk crystal in our DFT code, 2 runs (4 to 24 atoms): 5 to 6 s each on 16 vCPUs (AMD EPYC).", "HSE06 band edges of a bulk crystal in our DFT code, 2 runs (4 to 24 atoms): 9 to 12 s each on 16 vCPUs (AMD EPYC).", "r²SCAN+rVV10 relaxation of a slab in our DFT code, 3 runs (96 to 192 atoms): 61 to 622 s each on 16 vCPUs (Intel Xeon).", "r²SCAN+rVV10 single point of a slab in our DFT code, 3 runs (96 to 192 atoms): 34 to 770 s each on 16 vCPUs (Intel Xeon)."]}